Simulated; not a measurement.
{"title": "Diffusion of Ru through Ta₂C, as an interstitial", "series": ["Guests in Ta₂C, between the sites", "Ru in conducting carbides, between the sites"], "method": "Plane-wave PAW DFT in our DFT code, in a neutral periodic cell of the ideal crystal, of fixed size, at 0 K, with no zero-point energy or spin–orbit coupling. The learned potential PET-OMat-S 1.0 proposed starting structures, and gives none of the values. r²SCAN relaxed them with quicker settings: a 2×2×2 k-mesh, a smearing of 0.2 eV, coarser grids, larger cores for a host's late metals, and plane waves that fade out around 390 eV. r²SCAN's energies are single points at those structures, on a 6×6×6 mesh (interpolated from a coarser one) with that cutoff at 450 eV and a search for lower electronic and magnetic states, and are extrapolated from a smearing of 0.1 eV to none. PBEsol, RPBE and optB86b-vdW gave single points on the coarse mesh, with spin only where r²SCAN has moments and with those structures stretched to each one's own lattice, and take r²SCAN's correction for the mesh. HSE06 did likewise at r²SCAN's lattice, for r²SCAN's lowest form and highest saddle alone, though a hybrid on so coarse a mesh is unreliable in a conductor. As a second code, VASP repeated r²SCAN's single points on the coarse mesh, at 600 eV and with its own PAW datasets, and takes the same correction. It's left out where its run seems to have lost the guest's moment, or didn't converge. Tantalum has 13 valence electrons.", "search": "The potential found 23 forms and tried 80 paths between them. r²SCAN then made 23 relaxations, screened the saddles that could matter by single points, and made 7 climbing-image elastic bands, from bent starts. No saddle's vibrations were calculated. The search lets the guest push out a host atom that stays near, but adds no other defect to the ideal crystal. This is diffusion through the perfect lattice, while in a real film grain boundaries are often much faster.", "definitions": "The migration barrier is the highest saddle of the lowest path found on which the guest can travel without end, over the defect's lowest form. The highest saddle over the guest's own element is the solution energy plus the barrier. The guest comes from hexagonal close-packed Ru. The host's formation energy takes its carbon from diamond. A relaxation volume is by how much the defect would swell the crystal at a fixed shape (which the bulk modulus also assumes), and directions are on the conventional cell's three axes.", "known_errors": "Interstitials' barriers in compounds haven't been checked against measurements. In tests, a final mesh 1.6 times as dense moved 9 barriers by 0.01 eV on average (0.4% of their size, and 0.03 eV at most), and 21 vacancies' formation energies by 0.03 eV on average (1.4% of their size, and 0.13 eV at most). Cells of twice the size moved 14 barriers by 0.09 eV on average (3.0% of their size, and 0.39 eV at most), and 12 vacancies' formation energies by 0.07 eV on average (2.3% of their size, and 0.29 eV at most). VASP in our DFT code's place moved 7 barriers by 0.01 eV on average (0.3% of their size, and 0.02 eV at most), and 4 vacancies' formation energies by 0.01 eV on average (0.3% of their size, and 0.02 eV at most). The search can miss a lower path or form. Of 53 routes that a test searched again, twice as hard and with other potentials, 4 ended with a saddle or a resting form over 0.1 eV lower, and 2 with one that much higher, by up to 23% of the barrier. ", "host": {"name": "Ta₂C", "structure": "anti-CdI₂ type", "space_group": "P-3m1 (164)", "r²SCAN lattice constants, Å": [3.11, 3.11, 4.942], "r²SCAN bulk modulus, GPa": 270, "supercell": "108 sites, at least 11.85 Å from their images", "formation energy, eV per atom": {"r²SCAN": -0.73, "PBEsol": -0.67, "RPBE": -0.66, "optB86b-vdW": -0.66, "r²SCAN in VASP": -0.73}, "r²SCAN mean Bader charges, e": {"Ta": 1.0, "C": -2.01}, "r²SCAN chemical potentials, in eV from the pure elements'": {"Ta-rich": {"Ta": 0.0, "C": -2.19}, "C-rich": {"Ta": -1.1, "C": 0.0}}}, "values": {"migration barrier, eV": {"r²SCAN": 2.92, "PBEsol": 3.08, "RPBE": 2.91, "optB86b-vdW": 2.97, "HSE06": 3.0, "r²SCAN in VASP": 2.92}, "solution energy, eV": {"r²SCAN": 6.02, "PBEsol": 5.7, "RPBE": 5.65, "optB86b-vdW": 5.66, "r²SCAN in VASP": 6.01}, "highest saddle over the guest's own element, eV": {"r²SCAN": 8.94, "PBEsol": 8.78, "RPBE": 8.56, "optB86b-vdW": 8.63, "r²SCAN in VASP": 8.94}, "directions": "That barrier is for travel within the (0 0 1) plane or any equivalent.", "migration barrier in all three dimensions (an upper bound), eV": {"r²SCAN": 3.83, "PBEsol": 3.66, "RPBE": 3.57, "optB86b-vdW": 3.59, "r²SCAN in VASP": 3.84}, "agreement": "r²SCAN, PBEsol, RPBE and optB86b-vdW put the migration barrier from 2.91 to 3.08 eV, a spread of 6% of r²SCAN's value."}, "rates": {"about": "Each is log₁₀ of a rate in s⁻¹, as ν exp(−E/kT) with that functional's energy. ν is 4.1 THz, the frequency in a sine-shaped well of the limiting hop's r²SCAN height, length and mass. That leaves out the entropy and the number of equivalent hops, which can add two or more decades, and an error of 0.1 eV is 0.75 decades at 400 °C.", "one interstitial's passages over the highest saddle": {"100 °C": {"r²SCAN": -26.8, "PBEsol": -28.9, "RPBE": -26.7, "optB86b-vdW": -27.5}, "400 °C": {"r²SCAN": -9.2, "PBEsol": -10.4, "RPBE": -9.2, "optB86b-vdW": -9.6}, "800 °C": {"r²SCAN": -1.1, "PBEsol": -1.8, "RPBE": -1.1, "optB86b-vdW": -1.3}}}, "the lowest form, in r²SCAN": {"form": "The guest lies off the sites, 1.26 Å from the nearest. Empty or shared site: C (1.3 Å from the guest). An atom of C (3.6 Å from the guest) lies off the sites, 2.15 Å from an atom of Ta.", "guest's nearest atoms' distances, Å": {"Ta": [2.28, 2.28, 2.29]}, "guest's Bader charge, e": -1.59, "guest's Bader volume, Å³": 19.0, "guest's moment, μB": 0.0, "relaxation volume, Å³": 19.6, "atoms around the guest (x y z from it, Å)": "Ta 1.98 -1.12 0.07; Ta -1.99 -1.12 0.07; Ta -0.01 2.29 0.07; Ta 0.00 -1.77 -2.40; Ta 1.54 0.91 -2.40; Ta 0.00 -1.77 2.42; Ta -1.55 0.91 -2.40; Ta 1.54 0.90 2.42; Ta -1.55 0.90 2.42; C 1.60 -2.75 -1.25; C -1.61 -2.75 -1.25; C 3.20 0.01 -1.25; C 1.59 2.78 -1.25; C -3.20 0.01 -1.25; C -1.60 2.78 -1.25"}, "the highest saddle, in r²SCAN": {"on a hop in which": "the guest moves 2.06 Å and an atom of Ta moves 1.18 Å", "guest's nearest atoms' distances, Å": {"C": [2.02, 2.49], "Ta": [2.15, 2.29, 2.53]}, "guest's Bader charge, e": -0.98, "guest's Bader volume, Å³": 16.2, "guest's moment, μB": 0.0, "relaxation volume, Å³": 22.5, "atoms around the guest (x y z from it, Å)": "C 1.12 0.21 1.67; Ta -0.89 1.96 -0.11; Ta 1.18 -1.95 0.16; C -2.06 0.29 1.37; Ta -0.66 -0.69 -2.34; Ta -2.15 -1.60 0.19; Ta 2.51 1.11 0.28; Ta -0.55 -0.67 2.70; C -0.56 -2.51 1.46; Ta 0.96 2.02 -2.27; Ta 2.47 -0.65 -2.22"}, "path": {"about": "Energies here are r²SCAN's with the quicker settings, over form A, which is the lowest with the final ones. These hops can be repeated without end, and each round advances the guest by 1.56 Å along [1 0 0] on average.", "forms": {"A": {"energy, eV": 0.0, "form": "The guest lies off the sites, 1.26 Å from the nearest. Empty or shared site: C (1.3 Å from the guest). An atom of C (3.6 Å from the guest) lies off the sites, 2.15 Å from an atom of Ta."}, "B": {"energy, eV": 0.56, "form": "The guest lies off the sites, 2.17 Å from the nearest."}, "C": {"energy, eV": 2.69, "form": "The guest lies off the sites, 1.0 Å from the nearest. Empty or shared site: Ta (1.0 Å from the guest). An atom of Ta (2.2 Å from the guest) lies off the sites, 2.09 Å from an atom of C."}}, "hops": [{"from": "B", "to": "C", "in which": "the guest moves 2.06 Å and an atom of Ta moves 1.18 Å", "top, eV": 2.92}, {"from": "C", "to": "B", "in which": "the guest moves 2.06 Å and an atom of Ta moves 1.18 Å", "top, eV": 2.92}]}, "run_times": ["r²SCAN relaxation of the perfect supercell, in our DFT code (108 atoms): 64 s on 16 vCPUs (AMD EPYC).", "r²SCAN single points at the full cutoff, on the fine mesh with a search for lower electronic states, and on the coarse mesh, in our DFT code, 3 runs (108 to 109 atoms): 654 to 786 s each on 16 vCPUs (AMD EPYC).", "single points in PBEsol, RPBE, optB86b-vdW, in our DFT code (108 atoms): 95 s on 8 vCPUs (AMD EPYC).", "relaxations of a reference crystal or molecule in each functional, in our DFT code, 8 runs (1 to 8 atoms): 5 to 25 s each on 8 vCPUs (AMD EPYC).", "a search for forms and paths with the learned potential PET-OMat-S 1.0, which only proposes structures (109 atoms): 1,661 s on 8 vCPUs (AMD EPYC).", "a stretch of the search for the lowest path, which is many r²SCAN relaxations and elastic bands, in our DFT code, 2 runs (109 atoms): 2,367 to 2,840 s each on 16 vCPUs (AMD EPYC).", "r²SCAN single points at the full cutoff, on the fine mesh with a search for lower electronic states, and on the coarse mesh, in our DFT code (109 atoms): 33 s on one H100.", "single points in PBEsol, RPBE, optB86b-vdW, in our DFT code (109 atoms): 21 s on one H100.", "single points in HSE06, in our DFT code (109 atoms): 51 s on one H100."]}